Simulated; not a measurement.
{"what": "One Ar atom of 25 eV hits hydroxylated monoclinic HfO₂(001), with 7.6 bridging OH per nm², along the normal, as an ion from a plasma would", "aimed_at": "a point 0.1 Å from the highest Hf atom", "series": "Other records change one of the energy, the projectile, the angle, the aim and the surface.", "method": "Born–Oppenheimer dynamics on r²SCAN forces from plane-wave PAW DFT in VASP, at a cutoff of 400 eV, with the PAW files H_GW, O_GW_new, Hf_sv_GW and Ar_GW, the Γ point, Gaussian smearing of 0.08 eV and no dipole correction. Our script moved the atoms by velocity Verlet, with a varying time step. The slab was relaxed in r²SCAN, to forces of 0.04 eV/Å, and starts at rest, with no thermal or zero-point motion. The Ar arrives as a neutral atom with 25 eV far from the surface, and stands for an ion that has been neutralised on its way in. The atoms at the slab's back are on weak springs, with friction and a mass of at least 16 daltons, so that they take up the shock as a deep solid would. Atoms over 5.8 Å to the side of the first contact have a weaker friction, which takes up what would have spread sideways, unless the projectile has touched them or they're off their sites. Spin-polarised states are tried as atoms come loose. They're also tried every 70 steps while a bond is broken. From 97 fs on, up to 32 more trials come every four steps while a recoil of B, C, N, O, S, Se, Mo or W that has been torn from its bonds has no moment, or has come back with a high spin (when a lower one is tried), and up to 20 of them every ten steps while a bond is broken and there's no spin. A torn recoil counts as loose. If a trial's state is lower, and the atom or group that gains the moment is loose, that gets the difference back as motion, having been pulled back by too high a state. Otherwise the difference is lost. Whatever comes clear of the slab is taken out of the cell, and its energy is corrected for the rest of its way by calculating it and the slab apart. The run ends 60 fs after the last atom had 1 eV or was on its way out, or at a limit of time or steps. It goes on for up to 510 fs after the hardest collision while a halogen, or a projectile heavier than He, is driven in and most of the energy is potential, since it may then rebound. If a bond has changed, an atom other than H is over 2 Å from its place, or the slab has gained or lost an atom, it's then relaxed with its back held, which is a sudden quench.", "surface": "The slab was cut from the bulk crystal, with 4 trilayers, of which the lowest is held. Water was split on it, at places that were sought with the learned potential PET-MAD and ranked in r²SCAN+rVV10. Its back has the same ending, which is held too. For this impact it was repeated sideways, to 2 times the area. The cell is Hf₆₄O₁₄₄H₃₂, over 211 Å², and 11.5 Å thick. Here only 64 atoms count as its back, and the rest are free.", "known_errors": "This is one trajectory, and no yield or mean. The first collision changes smoothly with the aim and the energy, but what leaves and what damage stays can change wholly with a shift of a few tenths of an Å, as a real surface's vibrations would bring. The surface is undamaged, where one under a plasma is soon disordered. The electrons stay in their ground state, so an ion's neutralisation energy and any heating of the electrons are left out. Along the part of its path that lies no more than 1 Å outside the slab, Lindhard and Scharff's formula puts the projectile's loss to them at 1.3 eV (5% of its energy), which is only a rough guide for so slow an atom, and ignores the slab's gap, which should lessen it. The usual cells' sizes and frictions were tested with the learned potential NEP89 and a ZBL repulsion, on 780 impacts of Ar at 25 to 75 eV on 13 surfaces, against cells of about 800 to 1,500 atoms, which for the amorphous ones were wider but no deeper. The projectile's fate was the same in 97%, and the energy that it kept differed by a mean 0.4% of the impact's. Where either cell lost an atom off its top, both lost as many in about 70%. The counts of broken bonds differed by 28% of their mean. This sort of impact hasn't been checked against measurements.", "depths": "Depths count down from the host's top, which is the highest atom of its own elements in the slab at rest, outside any loose molecule, and are negative above that. Bonds are judged by distance.", "first_atoms_near_the_line_of_flight_in_r²SCAN": [{"atom": "O", "depth_Å": 0.0, "off_the_line_by_Å": 1.83, "bonded_to": "2 Hf and 1 H", "its_shortest_bond_Å": 0.97, "Bader_charge_e": -1.34}, {"atom": "O", "depth_Å": 0.27, "off_the_line_by_Å": 1.78, "bonded_to": "2 Hf", "its_shortest_bond_Å": 1.92, "Bader_charge_e": -1.24}, {"atom": "Hf", "depth_Å": 1.2, "off_the_line_by_Å": 0.1, "bonded_to": "6 O", "its_shortest_bond_Å": 1.97, "Bader_charge_e": 2.6}, {"atom": "O", "depth_Å": 1.72, "off_the_line_by_Å": 1.9, "bonded_to": "3 Hf", "its_shortest_bond_Å": 2.05, "Bader_charge_e": -1.32}], "outcome_in_r²SCAN": "The Ar is reflected, and keeps 11.94 eV (47.8% of its energy). Nothing else leaves within 137 fs. Once relaxed, the slab's remaining atoms are within 0.6 Å of their places, and no bond between them is broken or new.", "the_trajectory_in_r²SCAN": {"fs": 137, "steps": 111, "the_projectile's_greatest_depth_Å": -0.31, "its_closest_approaches_Å": {"H": 2.36, "Hf": 1.6, "O": 2.08}, "what_came_clear": [{"what": "Ar", "through": "the top", "clear_after_fs": 78, "kinetic_energy_far_away_eV": 11.94, "degrees_from_the_normal": 33, "turned_by_degrees": 147, "cost_of_the_rest_of_its_way_when_taken_out_eV": 0.02}], "greatest_kinetic_energy_of_one_of_the_slab's_atoms_eV": {"O": {"in_the_trajectory": 1.1, "from_a_head-on_collision_of_two_free_atoms": 20.42}, "Hf": {"in_the_trajectory": 8.78, "from_a_head-on_collision_of_two_free_atoms": 14.94}, "H": {"in_the_trajectory": 0.25, "from_a_head-on_collision_of_two_free_atoms": 2.4}}, "where_the_energy_is_at_the_end_eV": {"the_motion_of_all_that_left": 11.94, "the_motion_of_all_that_stayed": 4.7, "potential_energy": 8.2, "taken_up_by_friction": 0.2, "lost_by_the_total's_error": -0.04}, "some_steps": {"columns": ["fs", "the projectile's depth, Å", "its kinetic energy, eV", "its nearest atom, Å", "the slab's kinetic energy, eV", "the potential energy, eV"], "rows": [[1.2, -3.2, 25.03, "H 3.54", 0.0, -0.03], [7.1, -2.55, 25.02, "H 3.07", 0.0, -0.01], [13.0, -1.9, 24.69, "O 2.64", 0.0, 0.31], [18.9, -1.26, 23.02, "O 2.25", 0.08, 1.9], [26.3, -0.55, 12.54, "Hf 1.77", 1.03, 11.39], [30.5, -0.33, 2.2, "Hf 1.60", 3.4, 19.52], [38.9, -0.56, 9.61, "Hf 2.09", 9.69, 5.66], [47.9, -1.11, 11.74, "H 2.47", 8.98, 4.32], [56.9, -1.68, 11.96, "H 2.63", 7.18, 5.89], [65.9, -2.26, 11.98, "H 3.00", 5.83, 7.21], [74.9, -2.84, 11.97, "H 3.54", 5.06, 8.0], [115.0, null, null, null, 4.77, 8.24]]}}, "the_hardest_collision": {"about": "The step with the greatest force on the projectile, before anything had left. Its potential energy counts from the slab at rest and the projectile far away, and is a single point in each method on r²SCAN's structures.", "fs": 30.5, "depth_Å": -0.33, "nearest_atom": "Hf", "distance_Å": 1.6, "r²SCAN_force_eV_per_Å": 66.1, "the_projectile's_kinetic_energy_eV": 2.2, "potential_energy_eV": {"r²SCAN": 19.52, "r²SCAN+rVV10": 19.32, "PBEsol": 18.73, "RPBE": 20.41}, "the_methods'_spread": "1.68 eV, which is 7% of the impact's energy"}, "afterwards": {"about": "The slab was relaxed in r²SCAN to forces of 0.06 eV/Å, which can leave a few tenths of an eV of strain. The lasting energy is that of this slab, and of each atom or group that was taken out, relaxed and at rest, over the untouched slab's and the free projectile's. The other methods' are single points on r²SCAN's structures.", "lasting_energy_eV (negative is downhill)": {"r²SCAN": 0.02, "r²SCAN+rVV10": 0.03, "PBEsol": 0.05, "RPBE": -0.08}, "methods_on_its_sign": "too near zero to tell"}, "starting_structure": {"about": "36 atoms at and beneath the first contact, relaxed in r²SCAN. All places are in Cartesian Å, with x and y from the aim, and z from the host's top. The line of flight crosses x = y = 0 at z = -1.20.", "cell": [[10.179, 10.368, 0.0], [-10.179, 10.368, 0.0], [0.0, 0.0, 25.5]], "r²SCAN_gap_on_these_k-points_eV": 4.82, "atoms": ["H -0.38 -2.23 0.48", "H -0.38 2.95 0.48", "O -0.91 -1.58 0.00", "O -0.91 3.60 0.00", "O 4.18 -1.58 0.00", "H 2.36 -0.40 -0.23", "H -2.73 -0.40 -0.23", "O -1.45 1.04 -0.27", "O 3.64 1.04 -0.27", "O -1.45 -4.15 -0.27", "O 1.73 -1.03 -0.67", "O -3.36 -1.03 -0.67", "O 1.73 4.16 -0.67", "Hf -0.09 -0.03 -1.20", "Hf 5.00 -0.03 -1.20", "Hf -2.16 2.51 -1.45", "Hf -2.16 -2.67 -1.45", "Hf 2.93 2.51 -1.45", "Hf 2.93 -2.67 -1.45", "O 1.17 1.50 -1.72", "O 1.16 -3.68 -1.72", "O -3.92 1.50 -1.72", "O -0.67 -1.49 -2.56", "O -0.67 3.70 -2.56", "O -1.13 1.04 -2.83", "O 3.96 1.04 -2.83", "O -1.13 -4.15 -2.83", "O 2.12 -1.93 -3.38", "O -2.97 -1.93 -3.38", "O 2.12 3.25 -3.38", "Hf 0.45 2.16 -3.73", "Hf 0.45 -3.03 -3.73", "Hf -1.79 -0.48 -4.19", "Hf 3.30 -0.48 -4.19", "O 1.61 0.66 -4.48", "O -0.22 -1.59 -5.13"]}, "run_times": ["r²SCAN relaxation in VASP (240 atoms): 4,232 s on 32 vCPUs (AMD EPYC).", "single points of a free atom or molecule in VASP, in several spin states (r²SCAN) (1 atoms): 32 s on 16 vCPUs (AMD EPYC).", "a leg of a r²SCAN trajectory in VASP, 3 runs (241 atoms): 4,925 to 7,421 s each on 32 vCPUs (AMD EPYC).", "single points in VASP (r²SCAN, r²SCAN+rVV10, PBEsol, RPBE), 3 runs (240 to 241 atoms): 744 to 1,891 s each on 32 vCPUs (AMD EPYC).", "single points of a free atom or molecule in VASP, in several spin states (r²SCAN, r²SCAN+rVV10, PBEsol, RPBE) (1 atoms): 54 s on 16 vCPUs (AMD EPYC).", "r²SCAN relaxation in VASP, after an impact (240 atoms): 3,932 s on 32 vCPUs (AMD EPYC).", "r²SCAN single point in VASP, with Bader's charges by critic2 (240 atoms): 459 s on 32 vCPUs (AMD EPYC)."]}